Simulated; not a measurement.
{"series": "Thermal ALD on Al₃Ti(110) with AlCl3 and then H2", "what_changes": "the metal's precursor", "about": "These values are gathered from the members' own records, and the series may have further members that aren't given here. A pair of members is compared in the methods that have both. The methods disagree on it if two put it in opposite orders, each by more than any stated margin, and it's otherwise too close to tell if one is within that margin. Signs are counted likewise. A percentage is null where the mean size is within the margin. Agreement between methods doesn't show that they're right.", "quantities": [{"quantity": "the lowest temperature at which the precursor by itself goes on depositing its metal, or a carbide, nitride, oxide or phosphide of it, in K", "methods_and_checks": ["Our own mean-field simulations of thermal ALD on one face of the film, every 25 °C from 50 to 650 °C, with rate constants from plane-wave DFT: rev-vdW-DF2's structures and vibrations, and each functional's single points. Doses are 10 Pa of the precursor for 2 s and 100 Pa of each co-reactant for 10 s. optB88-vdW is close kin to rev-vdW-DF2, and RPBE has no dispersion, which can give a molecule a false barrier to landing. The model has only the film's own surface and buries free carbon only where a quantity says so, so it can miss the decomposition that ends a real window. It assumes that by-products never return, so that an uphill cycle can run, that a dose of Si or B limits itself, and that just one layer of a compound film can react in a cycle, and mixes freely. It also assumes that H and a co-reactant's own species don't crowd the precursor's, though in DFT's layers they do. Many windows rest on that, so a note gives rev-vdW-DF2's value with shared crowding where it differs. Each cycle has its own list of steps, whose choice can change a carbon-bearing precursor's growth hundreds of times, and decide whether there is any. A full layer can jam, since a step's products need their whole size in it, which can give a false lack of growth. Growth can be very sensitive to those sizes: making one residue 7% smaller cut one cycle's a hundredfold, and giving fragments that differ only in H their own sizes, in place of one, moved some onsets by over 200 K, in several functionals alike. Growth counts as the film's where it's near its composition, the precursor doesn't go on depositing with its residues, and no one foreign solid stays favoured, with over one atom a nm² of its foreign elements on the face, through all the doses (in unlimited growth, the precursor's) of the last cycle, or of most of the last ones where they swing. One usually is after some dose, so a real film may be impure. Growth doesn't count as self-limited where a longer dose of the precursor, or of a co-reactant with Al or Zn, was found to raise the deposit steeply, to several layers. All four functionals put every checked deposition from a halide, a carbonyl or RuO4 too far uphill, by about half of its enthalpy's mean size, so a lack of growth, or etching, may be false even where they agree. This model missed our pass mark against published processes (70% of each outcome right, and temperatures within 50 K, better than guessing their median and 75% in order). So did an earlier version, whose cases guided its changes. It ran at its own doses, on flat faces, and is fitted to no case, but wasn't built blind to any. Growth counted, self-limited or not, at any temperature that the paper tried, unless one foreign solid stayed favoured. The figures are rev-vdW-DF2's. Its new cases are too few for a pass. Of 6 processes that grew the metal, it grew it in 3, but all of those are just old cases with one more dose. In 6 that grew an oxide or a nitride, it grew no metal, but nothing else either. For 7 precursors, its temperatures of decomposition were a mean 219 K from the published ones (42% of the absolute temperature; +162 K with its sign), or 120 K (23%; +40 K) if their carbon can become graphite, against 85 K for guessing their median. Many of the published ones are only upper bounds, and one is disputed. On the old cases, which are no test of the changes, it grew the metal in 19 of the 24 that did (RPBE in 4, and rev-vdW-DF2 in 2 if every adsorbate crowds every other), and wrongly in 3 of the 11 that didn't. It was off by 78 K (16%; +58 K) in 18 lowest reported temperatures of growth, against 47 K for guessing, and by 267 K (50%; +255 K) in 8 of decomposition, or 126 K (24%; +37 K) with graphite, against 86 K. Temperatures outside 50 to 650 °C count as those ends, and without graphite 9 of the 15 precursors didn't decompose below 650 °C. Most of the processes that grew the metal burn the ligands of Ru, Rh or Ir, and none confirms the model's growth from a chloride, or of a silicide or an aluminide. The model also missed our pass mark on published processes for Co, Cu, Ni, Pt, W and four nitrides, with no silicide or aluminide among them. They were listed beforehand, but the model was then changed after runs on closely related cycles, and a few weren't calculated. In rev-vdW-DF2 it grew the metal in 13 of 15 that did (7 if every adsorbate crowds every other, and 4 in RPBE), though two of those were only a Cu precursor's own decomposition. The count stayed at 13 until more of nitrogen's steps were added, which made it 14, but that came after these results had been seen, so the gain is no test. It grew the metal in just 2 of 12 more that had been set aside as poorer tests. It grew a conducting nitride in 2 of 10 that did, and only from 450 °C. Of 28 that gave an oxide, another nitride or nothing, it wrongly grew the conductor in 11 (4 with that crowding), and nothing in 14. With O₂ or O₃ as the only co-reactant, all 12 processes of Co, Cu, Ni and W really gave oxides, but it gave the metal in 7. It was off by a mean 122 K (23% of the absolute temperature; +89 K with its sign) in 11 lowest reported temperatures of growth, most of all on the nitrides, against 79 K for guessing their median. In 11 temperatures of decomposition, many only bounds and none on Cu or Ni, it was off by 264 K (51%; +264 K), or 135 K (26%; +84 K) with graphite, against 66 K. Those figures count as 650 °C the 2 that didn't grow below that, and the 7 that didn't decompose (1 with graphite)."], "members": [{"member": "Ti(C6H6)2", "note": "No temperature can be given in rev-vdW-DF2, r²SCAN+rVV10, optB88-vdW and RPBE. The precursor's carbon has no sink in the model's main runs, so any that stays shuts the face, and limits the growth by assumption. A lack of deposition by the precursor alone, or a window's upper end, is therefore no sign that it's stable. Only bare C atoms and chains become graphite, so any other fragments can jam the face, and delay that by over 100 K."}, {"member": "Ti(CH3)2Cp2", "note": "No temperature can be given in rev-vdW-DF2, r²SCAN+rVV10, optB88-vdW and RPBE. The precursor's carbon has no sink in the model's main runs, so any that stays shuts the face, and limits the growth by assumption. A lack of deposition by the precursor alone, or a window's upper end, is therefore no sign that it's stable. In the other limit, if its carbon can also become graphite with no barrier, which may be too easy, the precursor alone first goes on depositing at 400 °C in rev-vdW-DF2. Only bare C atoms and chains become graphite, so any other fragments can jam the face, and delay that by over 100 K."}, {"member": "Ti(CH3)Cl3", "note": "With shared crowding, 448 K. Any metal from the precursor by itself grows at this compound face's rates, though it would soon cover the face, so such growth may be false. The precursor's carbon has no sink in the model's main runs, so any that stays shuts the face, and limits the growth by assumption. A lack of deposition by the precursor alone, or a window's upper end, is therefore no sign that it's stable. In the other limit, if its carbon can also become graphite with no barrier, which may be too easy, the precursor alone first goes on depositing at 125 °C in rev-vdW-DF2. Only bare C atoms and chains become graphite, so any other fragments can jam the face, and delay that by over 100 K. TiCl3 leaves as fast as its vapour pressure in the model allows at 200 to 225 °C in r²SCAN+rVV10; 225 °C in optB88-vdW. That rate is an upper bound, and the pressure can be several powers of ten off, so any etching, onset or end of growth there is unsure. Near or below the simulated amounts of C*, DFT's layers rebuild the face or react, so their saturation is unsure, and a real face may go on reacting.", "rev-vdW-DF2": 473.0, "r²SCAN+rVV10": 498.0, "RPBE": 423.0}, {"member": "Ti(CH3CH(CH3)O)4", "note": "No temperature can be given in rev-vdW-DF2, r²SCAN+rVV10, optB88-vdW and RPBE. The precursor's carbon has no sink in the model's main runs, so any that stays shuts the face, and limits the growth by assumption. A lack of deposition by the precursor alone, or a window's upper end, is therefore no sign that it's stable. In the other limit, if its carbon can also become graphite with no barrier, which may be too easy, the precursor alone still stops up to 650 °C in rev-vdW-DF2. Other residues, or fragments that don't reach bare C, can still shut the face, so that is no sign of stability either. Near or below the simulated amounts of O*, DFT's layers rebuild the face or react, so their saturation is unsure, and a real face may go on reacting."}, {"member": "Ti(N(CH3)2)2Cl2", "note": "No temperature can be given in RPBE. Any metal from the precursor by itself grows at this compound face's rates, though it would soon cover the face, so such growth may be false. The precursor's carbon has no sink in the model's main runs, so any that stays shuts the face, and limits the growth by assumption. A lack of deposition by the precursor alone, or a window's upper end, is therefore no sign that it's stable. In the other limit, if its carbon can also become graphite with no barrier, which may be too easy, the precursor alone first goes on depositing at 300 °C in rev-vdW-DF2. Only bare C atoms and chains become graphite, so any other fragments can jam the face, and delay that by over 100 K. Near or below the simulated amounts of C* and N*, DFT's layers rebuild the face or react, so their saturation is unsure, and a real face may go on reacting.", "rev-vdW-DF2": 598.0}, {"member": "Ti(N(CH3)2)3Cp", "note": "No temperature can be given in rev-vdW-DF2, r²SCAN+rVV10, optB88-vdW and RPBE. The precursor's carbon has no sink in the model's main runs, so any that stays shuts the face, and limits the growth by assumption. A lack of deposition by the precursor alone, or a window's upper end, is therefore no sign that it's stable. In the other limit, if its carbon can also become graphite with no barrier, which may be too easy, the precursor alone still stops up to 650 °C in rev-vdW-DF2. Other residues, or fragments that don't reach bare C, can still shut the face, so that is no sign of stability either."}, {"member": "Ti(N(CH3)2)4", "note": "No temperature can be given in rev-vdW-DF2, r²SCAN+rVV10, optB88-vdW and RPBE. The precursor's carbon has no sink in the model's main runs, so any that stays shuts the face, and limits the growth by assumption. A lack of deposition by the precursor alone, or a window's upper end, is therefore no sign that it's stable. Only bare C atoms and chains become graphite, so any other fragments can jam the face, and delay that by over 100 K. Near or below the simulated amounts of C* and N*, DFT's layers rebuild the face or react, so their saturation is unsure, and a real face may go on reacting."}, {"member": "TiBr4", "note": "TiBr3 leaves as fast as its vapour pressure in the model allows at 200 °C in r²SCAN+rVV10; 200 to 225 °C in optB88-vdW. That rate is an upper bound, and the pressure can be several powers of ten off, so any etching, onset or end of growth there is unsure."}, {"member": "TiCl4", "note": "TiCl3 leaves as fast as its vapour pressure in the model allows at 175 to 200 °C in rev-vdW-DF2; 200 °C in r²SCAN+rVV10; 225 °C in optB88-vdW. That rate is an upper bound, and the pressure can be several powers of ten off, so any etching, onset or end of growth there is unsure. Near or below the simulated amounts of Cl*, DFT's layers rebuild the face or react, so their saturation is unsure, and a real face may go on reacting."}, {"member": "TiCpCl3", "note": "No temperature can be given in rev-vdW-DF2, r²SCAN+rVV10, optB88-vdW and RPBE. The precursor's carbon has no sink in the model's main runs, so any that stays shuts the face, and limits the growth by assumption. A lack of deposition by the precursor alone, or a window's upper end, is therefore no sign that it's stable. In the other limit, if its carbon can also become graphite with no barrier, which may be too easy, the precursor alone first goes on depositing at 350 °C in rev-vdW-DF2. Only bare C atoms and chains become graphite, so any other fragments can jam the face, and delay that by over 100 K."}, {"member": "TiF4", "note": "That rate is an upper bound, and the pressure can be several powers of ten off, so any etching, onset or end of growth there is unsure."}, {"member": "TiI4", "note": "TiI3 (which is assumed to be as volatile as TiBr3) leaves as fast as its vapour pressure in the model allows at 200 °C in r²SCAN+rVV10; 200 to 225 °C in optB88-vdW. That rate is an upper bound, and the pressure can be several powers of ten off, so any etching, onset or end of growth there is unsure."}]}, {"quantity": "the lowest temperature at which one dose of the precursor by itself leaves a C atom a nm² in broken ligands, in K", "methods_and_checks": ["Our own mean-field simulations of thermal ALD on one face of the film, every 25 °C from 50 to 650 °C, with rate constants from plane-wave DFT: rev-vdW-DF2's structures and vibrations, and each functional's single points. Doses are 10 Pa of the precursor for 2 s and 100 Pa of each co-reactant for 10 s. optB88-vdW is close kin to rev-vdW-DF2, and RPBE has no dispersion, which can give a molecule a false barrier to landing. The model has only the film's own surface and buries free carbon only where a quantity says so, so it can miss the decomposition that ends a real window. It assumes that by-products never return, so that an uphill cycle can run, that a dose of Si or B limits itself, and that just one layer of a compound film can react in a cycle, and mixes freely. It also assumes that H and a co-reactant's own species don't crowd the precursor's, though in DFT's layers they do. Many windows rest on that, so a note gives rev-vdW-DF2's value with shared crowding where it differs. Each cycle has its own list of steps, whose choice can change a carbon-bearing precursor's growth hundreds of times, and decide whether there is any. A full layer can jam, since a step's products need their whole size in it, which can give a false lack of growth. Growth can be very sensitive to those sizes: making one residue 7% smaller cut one cycle's a hundredfold, and giving fragments that differ only in H their own sizes, in place of one, moved some onsets by over 200 K, in several functionals alike. Growth counts as the film's where it's near its composition, the precursor doesn't go on depositing with its residues, and no one foreign solid stays favoured, with over one atom a nm² of its foreign elements on the face, through all the doses (in unlimited growth, the precursor's) of the last cycle, or of most of the last ones where they swing. One usually is after some dose, so a real film may be impure. Growth doesn't count as self-limited where a longer dose of the precursor, or of a co-reactant with Al or Zn, was found to raise the deposit steeply, to several layers. All four functionals put every checked deposition from a halide, a carbonyl or RuO4 too far uphill, by about half of its enthalpy's mean size, so a lack of growth, or etching, may be false even where they agree. This model missed our pass mark against published processes (70% of each outcome right, and temperatures within 50 K, better than guessing their median and 75% in order). So did an earlier version, whose cases guided its changes. It ran at its own doses, on flat faces, and is fitted to no case, but wasn't built blind to any. Growth counted, self-limited or not, at any temperature that the paper tried, unless one foreign solid stayed favoured. The figures are rev-vdW-DF2's. Its new cases are too few for a pass. Of 6 processes that grew the metal, it grew it in 3, but all of those are just old cases with one more dose. In 6 that grew an oxide or a nitride, it grew no metal, but nothing else either. For 7 precursors, its temperatures of decomposition were a mean 219 K from the published ones (42% of the absolute temperature; +162 K with its sign), or 120 K (23%; +40 K) if their carbon can become graphite, against 85 K for guessing their median. Many of the published ones are only upper bounds, and one is disputed. On the old cases, which are no test of the changes, it grew the metal in 19 of the 24 that did (RPBE in 4, and rev-vdW-DF2 in 2 if every adsorbate crowds every other), and wrongly in 3 of the 11 that didn't. It was off by 78 K (16%; +58 K) in 18 lowest reported temperatures of growth, against 47 K for guessing, and by 267 K (50%; +255 K) in 8 of decomposition, or 126 K (24%; +37 K) with graphite, against 86 K. Temperatures outside 50 to 650 °C count as those ends, and without graphite 9 of the 15 precursors didn't decompose below 650 °C. Most of the processes that grew the metal burn the ligands of Ru, Rh or Ir, and none confirms the model's growth from a chloride, or of a silicide or an aluminide. The model also missed our pass mark on published processes for Co, Cu, Ni, Pt, W and four nitrides, with no silicide or aluminide among them. They were listed beforehand, but the model was then changed after runs on closely related cycles, and a few weren't calculated. In rev-vdW-DF2 it grew the metal in 13 of 15 that did (7 if every adsorbate crowds every other, and 4 in RPBE), though two of those were only a Cu precursor's own decomposition. The count stayed at 13 until more of nitrogen's steps were added, which made it 14, but that came after these results had been seen, so the gain is no test. It grew the metal in just 2 of 12 more that had been set aside as poorer tests. It grew a conducting nitride in 2 of 10 that did, and only from 450 °C. Of 28 that gave an oxide, another nitride or nothing, it wrongly grew the conductor in 11 (4 with that crowding), and nothing in 14. With O₂ or O₃ as the only co-reactant, all 12 processes of Co, Cu, Ni and W really gave oxides, but it gave the metal in 7. It was off by a mean 122 K (23% of the absolute temperature; +89 K with its sign) in 11 lowest reported temperatures of growth, most of all on the nitrides, against 79 K for guessing their median. In 11 temperatures of decomposition, many only bounds and none on Cu or Ni, it was off by 264 K (51%; +264 K), or 135 K (26%; +84 K) with graphite, against 66 K. Those figures count as 650 °C the 2 that didn't grow below that, and the 7 that didn't decompose (1 with graphite)."], "members": [{"member": "Ti(C6H6)2", "note": "Perhaps lower in rev-vdW-DF2, r²SCAN+rVV10 and optB88-vdW. The precursor's carbon has no sink in the model's main runs, so any that stays shuts the face, and limits the growth by assumption. A lack of deposition by the precursor alone, or a window's upper end, is therefore no sign that it's stable. Only bare C atoms and chains become graphite, so any other fragments can jam the face, and delay that by over 100 K.", "rev-vdW-DF2": 323.0, "r²SCAN+rVV10": 323.0, "optB88-vdW": 323.0}, {"member": "Ti(CH3)2Cp2", "note": "Perhaps lower in rev-vdW-DF2 and r²SCAN+rVV10. The precursor's carbon has no sink in the model's main runs, so any that stays shuts the face, and limits the growth by assumption. A lack of deposition by the precursor alone, or a window's upper end, is therefore no sign that it's stable. In the other limit, if its carbon can also become graphite with no barrier, which may be too easy, the precursor alone first goes on depositing at 400 °C in rev-vdW-DF2. Only bare C atoms and chains become graphite, so any other fragments can jam the face, and delay that by over 100 K.", "rev-vdW-DF2": 323.0, "r²SCAN+rVV10": 323.0, "optB88-vdW": 348.0}, {"member": "Ti(CH3)Cl3", "note": "Any metal from the precursor by itself grows at this compound face's rates, though it would soon cover the face, so such growth may be false. The precursor's carbon has no sink in the model's main runs, so any that stays shuts the face, and limits the growth by assumption. A lack of deposition by the precursor alone, or a window's upper end, is therefore no sign that it's stable. In the other limit, if its carbon can also become graphite with no barrier, which may be too easy, the precursor alone first goes on depositing at 125 °C in rev-vdW-DF2. Only bare C atoms and chains become graphite, so any other fragments can jam the face, and delay that by over 100 K. TiCl3 leaves as fast as its vapour pressure in the model allows at 200 to 225 °C in r²SCAN+rVV10; 225 °C in optB88-vdW. That rate is an upper bound, and the pressure can be several powers of ten off, so any etching, onset or end of growth there is unsure. Near or below the simulated amounts of C*, DFT's layers rebuild the face or react, so their saturation is unsure, and a real face may go on reacting.", "rev-vdW-DF2": 398.0, "r²SCAN+rVV10": 398.0, "optB88-vdW": 423.0}, {"member": "Ti(CH3CH(CH3)O)4", "note": "Perhaps lower in rev-vdW-DF2 and optB88-vdW. The precursor's carbon has no sink in the model's main runs, so any that stays shuts the face, and limits the growth by assumption. A lack of deposition by the precursor alone, or a window's upper end, is therefore no sign that it's stable. In the other limit, if its carbon can also become graphite with no barrier, which may be too easy, the precursor alone still stops up to 650 °C in rev-vdW-DF2. Other residues, or fragments that don't reach bare C, can still shut the face, so that is no sign of stability either. Near or below the simulated amounts of O*, DFT's layers rebuild the face or react, so their saturation is unsure, and a real face may go on reacting.", "rev-vdW-DF2": 323.0, "r²SCAN+rVV10": 348.0, "optB88-vdW": 323.0}, {"member": "Ti(N(CH3)2)2Cl2", "note": "Perhaps lower in rev-vdW-DF2, r²SCAN+rVV10 and optB88-vdW. With shared crowding, 398 K. Any metal from the precursor by itself grows at this compound face's rates, though it would soon cover the face, so such growth may be false. The precursor's carbon has no sink in the model's main runs, so any that stays shuts the face, and limits the growth by assumption. A lack of deposition by the precursor alone, or a window's upper end, is therefore no sign that it's stable. In the other limit, if its carbon can also become graphite with no barrier, which may be too easy, the precursor alone first goes on depositing at 300 °C in rev-vdW-DF2. Only bare C atoms and chains become graphite, so any other fragments can jam the face, and delay that by over 100 K. Near or below the simulated amounts of C* and N*, DFT's layers rebuild the face or react, so their saturation is unsure, and a real face may go on reacting.", "rev-vdW-DF2": 323.0, "r²SCAN+rVV10": 323.0, "optB88-vdW": 323.0}, {"member": "Ti(N(CH3)2)3Cp", "note": "The precursor's carbon has no sink in the model's main runs, so any that stays shuts the face, and limits the growth by assumption. A lack of deposition by the precursor alone, or a window's upper end, is therefore no sign that it's stable. In the other limit, if its carbon can also become graphite with no barrier, which may be too easy, the precursor alone still stops up to 650 °C in rev-vdW-DF2. Other residues, or fragments that don't reach bare C, can still shut the face, so that is no sign of stability either.", "rev-vdW-DF2": 398.0, "r²SCAN+rVV10": 423.0, "optB88-vdW": 423.0}, {"member": "Ti(N(CH3)2)4", "note": "The precursor's carbon has no sink in the model's main runs, so any that stays shuts the face, and limits the growth by assumption. A lack of deposition by the precursor alone, or a window's upper end, is therefore no sign that it's stable. Only bare C atoms and chains become graphite, so any other fragments can jam the face, and delay that by over 100 K. Near or below the simulated amounts of C* and N*, DFT's layers rebuild the face or react, so their saturation is unsure, and a real face may go on reacting.", "rev-vdW-DF2": 373.0, "r²SCAN+rVV10": 398.0, "optB88-vdW": 373.0}, {"member": "TiCpCl3", "note": "The precursor's carbon has no sink in the model's main runs, so any that stays shuts the face, and limits the growth by assumption. A lack of deposition by the precursor alone, or a window's upper end, is therefore no sign that it's stable. In the other limit, if its carbon can also become graphite with no barrier, which may be too easy, the precursor alone first goes on depositing at 350 °C in rev-vdW-DF2. Only bare C atoms and chains become graphite, so any other fragments can jam the face, and delay that by over 100 K.", "rev-vdW-DF2": 498.0, "r²SCAN+rVV10": 573.0, "optB88-vdW": 548.0}], "agreement": {"margin": 25.0, "all methods": {"on_each_member's_sign": {"agree": 8, "disagree": 0}, "on_each_pair's_order": {"agree": 18, "disagree": 0, "too_close_to_tell": 10}}, "r²SCAN+rVV10 against rev-vdW-DF2": {"on_each_member's_sign": {"agree": 8, "disagree": 0}, "on_each_pair's_order": {"agree": 19, "disagree": 0, "too_close_to_tell": 9}, "mean_difference": 18.8, "mean_absolute_difference_as_percent_of_the_mean_size": 5.1, "mean_absolute_difference_in_changes_between_members_as_percent_of_their_mean_size": 40.0}, "optB88-vdW against rev-vdW-DF2": {"on_each_member's_sign": {"agree": 8, "disagree": 0}, "on_each_pair's_order": {"agree": 18, "disagree": 0, "too_close_to_tell": 10}, "mean_difference": 15.6, "mean_absolute_difference_as_percent_of_the_mean_size": 4.2, "mean_absolute_difference_in_changes_between_members_as_percent_of_their_mean_size": 30.7}}}, {"quantity": "the lowest temperature at which the precursor by itself goes on depositing if its carbon can also become graphite with no barrier, in K", "methods_and_checks": ["Our own mean-field simulations of thermal ALD on one face of the film, every 25 °C from 50 to 650 °C, with rate constants from plane-wave DFT: rev-vdW-DF2's structures and vibrations, and each functional's single points. Doses are 10 Pa of the precursor for 2 s and 100 Pa of each co-reactant for 10 s. optB88-vdW is close kin to rev-vdW-DF2, and RPBE has no dispersion, which can give a molecule a false barrier to landing. The model has only the film's own surface and buries free carbon only where a quantity says so, so it can miss the decomposition that ends a real window. It assumes that by-products never return, so that an uphill cycle can run, that a dose of Si or B limits itself, and that just one layer of a compound film can react in a cycle, and mixes freely. It also assumes that H and a co-reactant's own species don't crowd the precursor's, though in DFT's layers they do. Many windows rest on that, so a note gives rev-vdW-DF2's value with shared crowding where it differs. Each cycle has its own list of steps, whose choice can change a carbon-bearing precursor's growth hundreds of times, and decide whether there is any. A full layer can jam, since a step's products need their whole size in it, which can give a false lack of growth. Growth can be very sensitive to those sizes: making one residue 7% smaller cut one cycle's a hundredfold, and giving fragments that differ only in H their own sizes, in place of one, moved some onsets by over 200 K, in several functionals alike. Growth counts as the film's where it's near its composition, the precursor doesn't go on depositing with its residues, and no one foreign solid stays favoured, with over one atom a nm² of its foreign elements on the face, through all the doses (in unlimited growth, the precursor's) of the last cycle, or of most of the last ones where they swing. One usually is after some dose, so a real film may be impure. Growth doesn't count as self-limited where a longer dose of the precursor, or of a co-reactant with Al or Zn, was found to raise the deposit steeply, to several layers. All four functionals put every checked deposition from a halide, a carbonyl or RuO4 too far uphill, by about half of its enthalpy's mean size, so a lack of growth, or etching, may be false even where they agree. This model missed our pass mark against published processes (70% of each outcome right, and temperatures within 50 K, better than guessing their median and 75% in order). So did an earlier version, whose cases guided its changes. It ran at its own doses, on flat faces, and is fitted to no case, but wasn't built blind to any. Growth counted, self-limited or not, at any temperature that the paper tried, unless one foreign solid stayed favoured. The figures are rev-vdW-DF2's. Its new cases are too few for a pass. Of 6 processes that grew the metal, it grew it in 3, but all of those are just old cases with one more dose. In 6 that grew an oxide or a nitride, it grew no metal, but nothing else either. For 7 precursors, its temperatures of decomposition were a mean 219 K from the published ones (42% of the absolute temperature; +162 K with its sign), or 120 K (23%; +40 K) if their carbon can become graphite, against 85 K for guessing their median. Many of the published ones are only upper bounds, and one is disputed. On the old cases, which are no test of the changes, it grew the metal in 19 of the 24 that did (RPBE in 4, and rev-vdW-DF2 in 2 if every adsorbate crowds every other), and wrongly in 3 of the 11 that didn't. It was off by 78 K (16%; +58 K) in 18 lowest reported temperatures of growth, against 47 K for guessing, and by 267 K (50%; +255 K) in 8 of decomposition, or 126 K (24%; +37 K) with graphite, against 86 K. Temperatures outside 50 to 650 °C count as those ends, and without graphite 9 of the 15 precursors didn't decompose below 650 °C. Most of the processes that grew the metal burn the ligands of Ru, Rh or Ir, and none confirms the model's growth from a chloride, or of a silicide or an aluminide. The model also missed our pass mark on published processes for Co, Cu, Ni, Pt, W and four nitrides, with no silicide or aluminide among them. They were listed beforehand, but the model was then changed after runs on closely related cycles, and a few weren't calculated. In rev-vdW-DF2 it grew the metal in 13 of 15 that did (7 if every adsorbate crowds every other, and 4 in RPBE), though two of those were only a Cu precursor's own decomposition. The count stayed at 13 until more of nitrogen's steps were added, which made it 14, but that came after these results had been seen, so the gain is no test. It grew the metal in just 2 of 12 more that had been set aside as poorer tests. It grew a conducting nitride in 2 of 10 that did, and only from 450 °C. Of 28 that gave an oxide, another nitride or nothing, it wrongly grew the conductor in 11 (4 with that crowding), and nothing in 14. With O₂ or O₃ as the only co-reactant, all 12 processes of Co, Cu, Ni and W really gave oxides, but it gave the metal in 7. It was off by a mean 122 K (23% of the absolute temperature; +89 K with its sign) in 11 lowest reported temperatures of growth, most of all on the nitrides, against 79 K for guessing their median. In 11 temperatures of decomposition, many only bounds and none on Cu or Ni, it was off by 264 K (51%; +264 K), or 135 K (26%; +84 K) with graphite, against 66 K. Those figures count as 650 °C the 2 that didn't grow below that, and the 7 that didn't decompose (1 with graphite)."], "members": [{"member": "Ti(C6H6)2", "note": "No temperature can be given in RPBE. The precursor's carbon has no sink in the model's main runs, so any that stays shuts the face, and limits the growth by assumption. A lack of deposition by the precursor alone, or a window's upper end, is therefore no sign that it's stable. Only bare C atoms and chains become graphite, so any other fragments can jam the face, and delay that by over 100 K."}, {"member": "Ti(CH3)2Cp2", "note": "No temperature can be given in RPBE. The precursor's carbon has no sink in the model's main runs, so any that stays shuts the face, and limits the growth by assumption. A lack of deposition by the precursor alone, or a window's upper end, is therefore no sign that it's stable. In the other limit, if its carbon can also become graphite with no barrier, which may be too easy, the precursor alone first goes on depositing at 400 °C in rev-vdW-DF2. Only bare C atoms and chains become graphite, so any other fragments can jam the face, and delay that by over 100 K.", "rev-vdW-DF2": 673.0}, {"member": "Ti(CH3)Cl3", "note": "Any metal from the precursor by itself grows at this compound face's rates, though it would soon cover the face, so such growth may be false. The precursor's carbon has no sink in the model's main runs, so any that stays shuts the face, and limits the growth by assumption. A lack of deposition by the precursor alone, or a window's upper end, is therefore no sign that it's stable. In the other limit, if its carbon can also become graphite with no barrier, which may be too easy, the precursor alone first goes on depositing at 125 °C in rev-vdW-DF2. Only bare C atoms and chains become graphite, so any other fragments can jam the face, and delay that by over 100 K. TiCl3 leaves as fast as its vapour pressure in the model allows at 200 to 225 °C in r²SCAN+rVV10; 225 °C in optB88-vdW. That rate is an upper bound, and the pressure can be several powers of ten off, so any etching, onset or end of growth there is unsure. Near or below the simulated amounts of C*, DFT's layers rebuild the face or react, so their saturation is unsure, and a real face may go on reacting.", "rev-vdW-DF2": 398.0, "optB88-vdW": 398.0, "RPBE": 423.0}, {"member": "Ti(CH3CH(CH3)O)4", "note": "No temperature can be given in rev-vdW-DF2, r²SCAN+rVV10, optB88-vdW and RPBE. The precursor's carbon has no sink in the model's main runs, so any that stays shuts the face, and limits the growth by assumption. A lack of deposition by the precursor alone, or a window's upper end, is therefore no sign that it's stable. In the other limit, if its carbon can also become graphite with no barrier, which may be too easy, the precursor alone still stops up to 650 °C in rev-vdW-DF2. Other residues, or fragments that don't reach bare C, can still shut the face, so that is no sign of stability either. Near or below the simulated amounts of O*, DFT's layers rebuild the face or react, so their saturation is unsure, and a real face may go on reacting."}, {"member": "Ti(N(CH3)2)2Cl2", "note": "No temperature can be given in RPBE. Any metal from the precursor by itself grows at this compound face's rates, though it would soon cover the face, so such growth may be false. The precursor's carbon has no sink in the model's main runs, so any that stays shuts the face, and limits the growth by assumption. A lack of deposition by the precursor alone, or a window's upper end, is therefore no sign that it's stable. In the other limit, if its carbon can also become graphite with no barrier, which may be too easy, the precursor alone first goes on depositing at 300 °C in rev-vdW-DF2. Only bare C atoms and chains become graphite, so any other fragments can jam the face, and delay that by over 100 K. Near or below the simulated amounts of C* and N*, DFT's layers rebuild the face or react, so their saturation is unsure, and a real face may go on reacting.", "rev-vdW-DF2": 573.0, "optB88-vdW": 573.0}, {"member": "Ti(N(CH3)2)3Cp", "note": "No temperature can be given in rev-vdW-DF2, r²SCAN+rVV10, optB88-vdW and RPBE. The precursor's carbon has no sink in the model's main runs, so any that stays shuts the face, and limits the growth by assumption. A lack of deposition by the precursor alone, or a window's upper end, is therefore no sign that it's stable. In the other limit, if its carbon can also become graphite with no barrier, which may be too easy, the precursor alone still stops up to 650 °C in rev-vdW-DF2. Other residues, or fragments that don't reach bare C, can still shut the face, so that is no sign of stability either."}, {"member": "Ti(N(CH3)2)4", "note": "No temperature can be given in r²SCAN+rVV10 and RPBE. With shared crowding, none. The precursor's carbon has no sink in the model's main runs, so any that stays shuts the face, and limits the growth by assumption. A lack of deposition by the precursor alone, or a window's upper end, is therefore no sign that it's stable. Only bare C atoms and chains become graphite, so any other fragments can jam the face, and delay that by over 100 K. Near or below the simulated amounts of C* and N*, DFT's layers rebuild the face or react, so their saturation is unsure, and a real face may go on reacting."}, {"member": "TiCpCl3", "note": "No temperature can be given in RPBE. The precursor's carbon has no sink in the model's main runs, so any that stays shuts the face, and limits the growth by assumption. A lack of deposition by the precursor alone, or a window's upper end, is therefore no sign that it's stable. In the other limit, if its carbon can also become graphite with no barrier, which may be too easy, the precursor alone first goes on depositing at 350 °C in rev-vdW-DF2. Only bare C atoms and chains become graphite, so any other fragments can jam the face, and delay that by over 100 K."}]}, {"quantity": "the width of the film's window of self-limited growth up to 400 °C, in K (25 for each temperature in it)", "methods_and_checks": ["Our own mean-field simulations of thermal ALD on one face of the film, every 25 °C from 50 to 650 °C, with rate constants from plane-wave DFT: rev-vdW-DF2's structures and vibrations, and each functional's single points. Doses are 10 Pa of the precursor for 2 s and 100 Pa of each co-reactant for 10 s. optB88-vdW is close kin to rev-vdW-DF2, and RPBE has no dispersion, which can give a molecule a false barrier to landing. The model has only the film's own surface and buries free carbon only where a quantity says so, so it can miss the decomposition that ends a real window. It assumes that by-products never return, so that an uphill cycle can run, that a dose of Si or B limits itself, and that just one layer of a compound film can react in a cycle, and mixes freely. It also assumes that H and a co-reactant's own species don't crowd the precursor's, though in DFT's layers they do. Many windows rest on that, so a note gives rev-vdW-DF2's value with shared crowding where it differs. Each cycle has its own list of steps, whose choice can change a carbon-bearing precursor's growth hundreds of times, and decide whether there is any. A full layer can jam, since a step's products need their whole size in it, which can give a false lack of growth. Growth can be very sensitive to those sizes: making one residue 7% smaller cut one cycle's a hundredfold, and giving fragments that differ only in H their own sizes, in place of one, moved some onsets by over 200 K, in several functionals alike. Growth counts as the film's where it's near its composition, the precursor doesn't go on depositing with its residues, and no one foreign solid stays favoured, with over one atom a nm² of its foreign elements on the face, through all the doses (in unlimited growth, the precursor's) of the last cycle, or of most of the last ones where they swing. One usually is after some dose, so a real film may be impure. Growth doesn't count as self-limited where a longer dose of the precursor, or of a co-reactant with Al or Zn, was found to raise the deposit steeply, to several layers. All four functionals put every checked deposition from a halide, a carbonyl or RuO4 too far uphill, by about half of its enthalpy's mean size, so a lack of growth, or etching, may be false even where they agree. This model missed our pass mark against published processes (70% of each outcome right, and temperatures within 50 K, better than guessing their median and 75% in order). So did an earlier version, whose cases guided its changes. It ran at its own doses, on flat faces, and is fitted to no case, but wasn't built blind to any. Growth counted, self-limited or not, at any temperature that the paper tried, unless one foreign solid stayed favoured. The figures are rev-vdW-DF2's. Its new cases are too few for a pass. Of 6 processes that grew the metal, it grew it in 3, but all of those are just old cases with one more dose. In 6 that grew an oxide or a nitride, it grew no metal, but nothing else either. For 7 precursors, its temperatures of decomposition were a mean 219 K from the published ones (42% of the absolute temperature; +162 K with its sign), or 120 K (23%; +40 K) if their carbon can become graphite, against 85 K for guessing their median. Many of the published ones are only upper bounds, and one is disputed. On the old cases, which are no test of the changes, it grew the metal in 19 of the 24 that did (RPBE in 4, and rev-vdW-DF2 in 2 if every adsorbate crowds every other), and wrongly in 3 of the 11 that didn't. It was off by 78 K (16%; +58 K) in 18 lowest reported temperatures of growth, against 47 K for guessing, and by 267 K (50%; +255 K) in 8 of decomposition, or 126 K (24%; +37 K) with graphite, against 86 K. Temperatures outside 50 to 650 °C count as those ends, and without graphite 9 of the 15 precursors didn't decompose below 650 °C. Most of the processes that grew the metal burn the ligands of Ru, Rh or Ir, and none confirms the model's growth from a chloride, or of a silicide or an aluminide. The model also missed our pass mark on published processes for Co, Cu, Ni, Pt, W and four nitrides, with no silicide or aluminide among them. They were listed beforehand, but the model was then changed after runs on closely related cycles, and a few weren't calculated. In rev-vdW-DF2 it grew the metal in 13 of 15 that did (7 if every adsorbate crowds every other, and 4 in RPBE), though two of those were only a Cu precursor's own decomposition. The count stayed at 13 until more of nitrogen's steps were added, which made it 14, but that came after these results had been seen, so the gain is no test. It grew the metal in just 2 of 12 more that had been set aside as poorer tests. It grew a conducting nitride in 2 of 10 that did, and only from 450 °C. Of 28 that gave an oxide, another nitride or nothing, it wrongly grew the conductor in 11 (4 with that crowding), and nothing in 14. With O₂ or O₃ as the only co-reactant, all 12 processes of Co, Cu, Ni and W really gave oxides, but it gave the metal in 7. It was off by a mean 122 K (23% of the absolute temperature; +89 K with its sign) in 11 lowest reported temperatures of growth, most of all on the nitrides, against 79 K for guessing their median. In 11 temperatures of decomposition, many only bounds and none on Cu or Ni, it was off by 264 K (51%; +264 K), or 135 K (26%; +84 K) with graphite, against 66 K. Those figures count as 650 °C the 2 that didn't grow below that, and the 7 that didn't decompose (1 with graphite)."], "members": [{"member": "Ti(C6H6)2", "note": "The precursor's carbon has no sink in the model's main runs, so any that stays shuts the face, and limits the growth by assumption. A lack of deposition by the precursor alone, or a window's upper end, is therefore no sign that it's stable. Only bare C atoms and chains become graphite, so any other fragments can jam the face, and delay that by over 100 K. In rev-vdW-DF2 at 325 to 400 °C a dose converts or removes nearly all of the main solid in the one layer within reach, so with a deeper reach it might go on. Near or below the simulated amounts of Cl*, DFT's layers rebuild the face or react, so their saturation is unsure, and a real face may go on reacting.", "rev-vdW-DF2": 0.0, "r²SCAN+rVV10": 0.0, "optB88-vdW": 0.0, "RPBE": 0.0}, {"member": "Ti(CH3)2Cp2", "note": "The precursor's carbon has no sink in the model's main runs, so any that stays shuts the face, and limits the growth by assumption. A lack of deposition by the precursor alone, or a window's upper end, is therefore no sign that it's stable. In the other limit, if its carbon can also become graphite with no barrier, which may be too easy, the precursor alone first goes on depositing at 400 °C in rev-vdW-DF2. Only bare C atoms and chains become graphite, so any other fragments can jam the face, and delay that by over 100 K. In rev-vdW-DF2 at 325 to 400 °C a dose converts or removes nearly all of the main solid in the one layer within reach, so with a deeper reach it might go on. Near or below the simulated amounts of Cl*, DFT's layers rebuild the face or react, so their saturation is unsure, and a real face may go on reacting.", "rev-vdW-DF2": 0.0, "r²SCAN+rVV10": 0.0, "optB88-vdW": 0.0, "RPBE": 0.0}, {"member": "Ti(CH3)Cl3", "note": "Any metal from the precursor by itself grows at this compound face's rates, though it would soon cover the face, so such growth may be false. The precursor's carbon has no sink in the model's main runs, so any that stays shuts the face, and limits the growth by assumption. A lack of deposition by the precursor alone, or a window's upper end, is therefore no sign that it's stable. In the other limit, if its carbon can also become graphite with no barrier, which may be too easy, the precursor alone first goes on depositing at 125 °C in rev-vdW-DF2. Only bare C atoms and chains become graphite, so any other fragments can jam the face, and delay that by over 100 K. No calculated solid limits how fast AlHCl2 can leave, so that volatility is assumed. TiCl3 leaves as fast as its vapour pressure in the model allows at 200 to 225 °C in r²SCAN+rVV10; 225 °C in optB88-vdW. That rate is an upper bound, and the pressure can be several powers of ten off, so any etching, onset or end of growth there is unsure. Up to 400 °C the film is etched as TiCl4 in only some functionals (325 to 400 °C in optB88-vdW; 325 to 400 °C in RPBE), so that may be their error. Near or below the simulated amounts of C*, DFT's layers rebuild the face or react, so their saturation is unsure, and a real face may go on reacting.", "rev-vdW-DF2": 0.0, "r²SCAN+rVV10": 0.0, "optB88-vdW": 0.0, "RPBE": 0.0}, {"member": "Ti(CH3CH(CH3)O)4", "note": "The precursor's carbon has no sink in the model's main runs, so any that stays shuts the face, and limits the growth by assumption. A lack of deposition by the precursor alone, or a window's upper end, is therefore no sign that it's stable. In the other limit, if its carbon can also become graphite with no barrier, which may be too easy, the precursor alone still stops up to 650 °C in rev-vdW-DF2. Other residues, or fragments that don't reach bare C, can still shut the face, so that is no sign of stability either. In rev-vdW-DF2 at 325 to 400 °C a dose converts or removes nearly all of the main solid in the one layer within reach, so with a deeper reach it might go on. Near or below the simulated amounts of Cl* and O*, DFT's layers rebuild the face or react, so their saturation is unsure, and a real face may go on reacting.", "rev-vdW-DF2": 0.0, "r²SCAN+rVV10": 0.0, "optB88-vdW": 0.0, "RPBE": 0.0}, {"member": "Ti(N(CH3)2)2Cl2", "note": "Any metal from the precursor by itself grows at this compound face's rates, though it would soon cover the face, so such growth may be false. The precursor's carbon has no sink in the model's main runs, so any that stays shuts the face, and limits the growth by assumption. A lack of deposition by the precursor alone, or a window's upper end, is therefore no sign that it's stable. In the other limit, if its carbon can also become graphite with no barrier, which may be too easy, the precursor alone first goes on depositing at 300 °C in rev-vdW-DF2. Only bare C atoms and chains become graphite, so any other fragments can jam the face, and delay that by over 100 K. At 225 °C in optB88-vdW the cycles don't settle, but swing, and their mean is given. Such swings need the model's uniform layer, and may not be real. In rev-vdW-DF2 at 350 to 400 °C a dose converts or removes nearly all of the main solid in the one layer within reach, so with a deeper reach it might go on. Near or below the simulated amounts of C* and N*, DFT's layers rebuild the face or react, so their saturation is unsure, and a real face may go on reacting.", "rev-vdW-DF2": 0.0, "r²SCAN+rVV10": 0.0, "optB88-vdW": 0.0, "RPBE": 0.0}, {"member": "Ti(N(CH3)2)3Cp", "note": "The precursor's carbon has no sink in the model's main runs, so any that stays shuts the face, and limits the growth by assumption. A lack of deposition by the precursor alone, or a window's upper end, is therefore no sign that it's stable. In the other limit, if its carbon can also become graphite with no barrier, which may be too easy, the precursor alone still stops up to 650 °C in rev-vdW-DF2. Other residues, or fragments that don't reach bare C, can still shut the face, so that is no sign of stability either. In rev-vdW-DF2 at 325 to 400 °C a dose converts or removes nearly all of the main solid in the one layer within reach, so with a deeper reach it might go on. Near or below the simulated amounts of Cl*, DFT's layers rebuild the face or react, so their saturation is unsure, and a real face may go on reacting.", "rev-vdW-DF2": 0.0, "r²SCAN+rVV10": 0.0, "optB88-vdW": 0.0, "RPBE": 0.0}, {"member": "Ti(N(CH3)2)4", "note": "The precursor's carbon has no sink in the model's main runs, so any that stays shuts the face, and limits the growth by assumption. A lack of deposition by the precursor alone, or a window's upper end, is therefore no sign that it's stable. Only bare C atoms and chains become graphite, so any other fragments can jam the face, and delay that by over 100 K. In rev-vdW-DF2 at 325 to 400 °C a dose converts or removes nearly all of the main solid in the one layer within reach, so with a deeper reach it might go on. Near or below the simulated amounts of C*, Cl* and N*, DFT's layers rebuild the face or react, so their saturation is unsure, and a real face may go on reacting.", "rev-vdW-DF2": 0.0, "r²SCAN+rVV10": 0.0, "optB88-vdW": 0.0, "RPBE": 0.0}, {"member": "TiBr4", "note": "TiBr3 leaves as fast as its vapour pressure in the model allows at 175 °C in rev-vdW-DF2; 200 to 275 °C in r²SCAN+rVV10; 200 to 250 °C in optB88-vdW. That rate is an upper bound, and the pressure can be several powers of ten off, so any etching, onset or end of growth there is unsure. In rev-vdW-DF2 at 325 to 400 °C a dose converts or removes nearly all of the main solid in the one layer within reach, so with a deeper reach it might go on. Near or below the simulated amounts of Cl*, DFT's layers rebuild the face or react, so their saturation is unsure, and a real face may go on reacting.", "rev-vdW-DF2": 0.0, "r²SCAN+rVV10": 0.0, "optB88-vdW": 0.0, "RPBE": 0.0}, {"member": "TiCl4", "note": "TiCl3 leaves as fast as its vapour pressure in the model allows at 175 to 200 °C in rev-vdW-DF2; 200 to 275 °C in r²SCAN+rVV10; 225 to 300 °C in optB88-vdW. That rate is an upper bound, and the pressure can be several powers of ten off, so any etching, onset or end of growth there is unsure. In rev-vdW-DF2 at 275 to 400 °C a dose converts or removes nearly all of the main solid in the one layer within reach, so with a deeper reach it might go on. Near or below the simulated amounts of Cl*, DFT's layers rebuild the face or react, so their saturation is unsure, and a real face may go on reacting.", "rev-vdW-DF2": 0.0, "r²SCAN+rVV10": 0.0, "optB88-vdW": 0.0, "RPBE": 0.0}, {"member": "TiCpCl3", "note": "The precursor's carbon has no sink in the model's main runs, so any that stays shuts the face, and limits the growth by assumption. A lack of deposition by the precursor alone, or a window's upper end, is therefore no sign that it's stable. In the other limit, if its carbon can also become graphite with no barrier, which may be too easy, the precursor alone first goes on depositing at 350 °C in rev-vdW-DF2. Only bare C atoms and chains become graphite, so any other fragments can jam the face, and delay that by over 100 K.", "rev-vdW-DF2": 0.0, "r²SCAN+rVV10": 0.0, "optB88-vdW": 0.0, "RPBE": 0.0}, {"member": "TiF4", "note": "That rate is an upper bound, and the pressure can be several powers of ten off, so any etching, onset or end of growth there is unsure. In rev-vdW-DF2 at 200 to 225 and 325 to 400 °C a dose converts or removes nearly all of the main solid in the one layer within reach, so with a deeper reach it might go on. Near or below the simulated amounts of Cl*, DFT's layers rebuild the face or react, so their saturation is unsure, and a real face may go on reacting.", "rev-vdW-DF2": 0.0, "r²SCAN+rVV10": 0.0, "optB88-vdW": 0.0, "RPBE": 0.0}, {"member": "TiI4", "note": "TiI3 (which is assumed to be as volatile as TiBr3) leaves as fast as its vapour pressure in the model allows at 200 to 275 °C in r²SCAN+rVV10; 200 to 225 °C in optB88-vdW. That rate is an upper bound, and the pressure can be several powers of ten off, so any etching, onset or end of growth there is unsure. In rev-vdW-DF2 at 275 to 400 °C a dose converts or removes nearly all of the main solid in the one layer within reach, so with a deeper reach it might go on. Near or below the simulated amounts of Cl*, DFT's layers rebuild the face or react, so their saturation is unsure, and a real face may go on reacting.", "rev-vdW-DF2": 0.0, "r²SCAN+rVV10": 0.0, "optB88-vdW": 0.0, "RPBE": 0.0}], "agreement": {"margin": 25.0, "all methods but RPBE": {"on_each_member's_sign": {"agree": 0, "disagree": 0, "too_close_to_tell": 12}, "on_each_pair's_order": {"agree": 0, "disagree": 0, "too_close_to_tell": 66}}, "all methods": {"on_each_member's_sign": {"agree": 0, "disagree": 0, "too_close_to_tell": 12}, "on_each_pair's_order": {"agree": 0, "disagree": 0, "too_close_to_tell": 66}}, "r²SCAN+rVV10 against rev-vdW-DF2": {"on_each_member's_sign": {"agree": 0, "disagree": 0, "too_close_to_tell": 12}, "on_each_pair's_order": {"agree": 0, "disagree": 0, "too_close_to_tell": 66}, "mean_difference": 0.0, "mean_absolute_difference_as_percent_of_the_mean_size": null, "mean_absolute_difference_in_changes_between_members_as_percent_of_their_mean_size": null}, "optB88-vdW against rev-vdW-DF2": {"on_each_member's_sign": {"agree": 0, "disagree": 0, "too_close_to_tell": 12}, "on_each_pair's_order": {"agree": 0, "disagree": 0, "too_close_to_tell": 66}, "mean_difference": 0.0, "mean_absolute_difference_as_percent_of_the_mean_size": null, "mean_absolute_difference_in_changes_between_members_as_percent_of_their_mean_size": null}, "RPBE against rev-vdW-DF2": {"on_each_member's_sign": {"agree": 0, "disagree": 0, "too_close_to_tell": 12}, "on_each_pair's_order": {"agree": 0, "disagree": 0, "too_close_to_tell": 66}, "mean_difference": 0.0, "mean_absolute_difference_as_percent_of_the_mean_size": null, "mean_absolute_difference_in_changes_between_members_as_percent_of_their_mean_size": null}}}]}